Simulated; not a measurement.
{"formula": "SnIr2S5", "space_group": "P2/m", "property": "infrared spectrum", "method": {"name": "r²SCAN+rVV10, from the harmonic vibrations at Γ and the Born charges, with the response to a field in r²SCAN", "program": "dft", "known_error": "In our tests of r²SCAN on 200 measured infrared and Raman lines of 41 crystals, half of the frequencies were within 1.6% and nine in ten within 7%, soft ones worst, but no intensity was compared with a measurement."}, "notes": ["By symmetry, the optical modes are 16Ag + 8Bg, seen in Raman spectra alone; and 7Au + 14Bu, seen in infrared spectra alone.", "Only a few kinds of bond are examined in naming a mode's motion, so it may also stretch others.", "The lines are at their harmonic, transverse frequencies. Stability away from Γ wasn't calculated. Intensities are areas, averaged over directions and for a mole of the formula as it's written. A relative one has the largest as 100, and is null where symmetry forbids the line. Brackets give the direction of the field that is absorbed. Only the main shares of the kinetic energy are given.", "The values leave out spin–orbit coupling.", "The remaining notes are on the crystal's structure and ground state.", "The gap in r²SCAN+rVV10 is typically 20 to 30% too narrow, by our tests."], "caution": "Some of these results are doubtful; see the notes after them.", "structure": {"cell": {"a": 7.27, "b": 3.59, "c": 12.171, "beta": 102.78}, "sites": [["Sn", "2m", 0.1696, 0, 0.3439], ["Ir", "2m", 0.2499, 0, 0.1441], ["Ir", "2n", 0.2559, 0.5, 0.8526], ["S", "2m", 0.1842, 0, 0.7189], ["S", "2m", 0.3424, 0, 0.9737], ["S", "2n", 0.0427, 0.5, 0.0992], ["S", "2n", 0.245, 0.5, 0.4757], ["S", "2n", 0.4618, 0.5, 0.2154]], "relaxed_in": "r²SCAN+rVV10", "starting_structure": "a guess, made by putting other elements into another crystal's structure, and relaxing or resizing it with learned potentials"}, "values": {"infrared_active_lines": 21, "strongest_line_cm-1": 315, "its_intensity_km_per_mol": 210, "total_intensity_km_per_mol": 1239, "highest_polar_longitudinal_frequency_cm-1": 425, "lines": [{"frequency_cm-1": 50, "symmetry": "Bg", "relative_intensity": null, "raman_active": true, "kinetic_energy": "Sn 66%, S 21%"}, {"frequency_cm-1": 69, "symmetry": "Ag", "relative_intensity": null, "raman_active": true, "kinetic_energy": "Sn 51%, Ir 32%, S 16%"}, {"frequency_cm-1": 74, "symmetry": "Au (∥ b)", "relative_intensity": 6, "raman_active": false, "kinetic_energy": "Sn 62%, S 20%, Ir 19%"}, {"frequency_cm-1": 85, "symmetry": "Bu (⊥ b)", "relative_intensity": 1, "raman_active": false, "kinetic_energy": "S 73%"}, {"frequency_cm-1": 95, "symmetry": "Bg", "relative_intensity": null, "raman_active": true, "kinetic_energy": "Ir 70%, S 17%"}, {"frequency_cm-1": 96, "symmetry": "Ag", "relative_intensity": null, "raman_active": true, "kinetic_energy": "Sn 41%, Ir 40%, S 18%"}, {"frequency_cm-1": 113, "symmetry": "Bu (⊥ b)", "relative_intensity": 17, "raman_active": false, "kinetic_energy": "Sn 50%, S 33%, Ir 17%"}, {"frequency_cm-1": 114, "symmetry": "Bg", "relative_intensity": null, "raman_active": true, "kinetic_energy": "Ir 88%"}, {"frequency_cm-1": 117, "symmetry": "Ag", "relative_intensity": null, "raman_active": true, "kinetic_energy": "Ir 71%, S 19%"}, {"frequency_cm-1": 119, "symmetry": "Au (∥ b)", "relative_intensity": 0, "raman_active": false, "kinetic_energy": "Ir 89%"}, {"frequency_cm-1": 130, "symmetry": "Bu (⊥ b)", "relative_intensity": 14, "raman_active": false, "kinetic_energy": "Ir 54%, Sn 27%, S 20%"}, {"frequency_cm-1": 133, "symmetry": "Ag", "relative_intensity": null, "raman_active": true, "kinetic_energy": "Ir 64%, Sn 23%"}, {"frequency_cm-1": 150, "symmetry": "Ag", "relative_intensity": null, "raman_active": true, "kinetic_energy": "S 87%"}, {"frequency_cm-1": 151, "symmetry": "Bu (⊥ b)", "relative_intensity": 2, "raman_active": false, "kinetic_energy": "Ir 74%, Sn 18%"}, {"frequency_cm-1": 158, "symmetry": "Ag", "relative_intensity": null, "raman_active": true, "kinetic_energy": "Ir 78%"}, {"frequency_cm-1": 178, "symmetry": "Bu (⊥ b)", "relative_intensity": 3, "raman_active": false, "kinetic_energy": "Ir 64%, Sn 22%"}, {"frequency_cm-1": 180, "symmetry": "Ag", "relative_intensity": null, "raman_active": true, "kinetic_energy": "Ir 57%, Sn 27%, S 17%"}, {"frequency_cm-1": 247, "symmetry": "Bu (⊥ b)", "relative_intensity": 4, "raman_active": false, "kinetic_energy": "S 99%"}, {"frequency_cm-1": 264, "symmetry": "Ag", "relative_intensity": null, "raman_active": true, "kinetic_energy": "S 93%"}, {"frequency_cm-1": 272, "symmetry": "Bu (⊥ b)", "relative_intensity": 95, "raman_active": false, "kinetic_energy": "S 85%"}, {"frequency_cm-1": 305, "symmetry": "Ag", "relative_intensity": null, "raman_active": true, "kinetic_energy": "S 89%"}, {"frequency_cm-1": 308, "symmetry": "Au (∥ b)", "relative_intensity": 76, "raman_active": false, "kinetic_energy": "S 91%", "motion": "stretches Ir–S"}, {"frequency_cm-1": 310, "symmetry": "Bg", "relative_intensity": null, "raman_active": true, "kinetic_energy": "S 92%", "motion": "stretches Ir–S"}, {"frequency_cm-1": 315, "symmetry": "Bu (⊥ b)", "relative_intensity": 100, "raman_active": false, "kinetic_energy": "S 88%"}, {"frequency_cm-1": 325, "symmetry": "Au (∥ b)", "relative_intensity": 8, "raman_active": false, "kinetic_energy": "S 98%", "motion": "stretches Ir–S"}, {"frequency_cm-1": 326, "symmetry": "Bg", "relative_intensity": null, "raman_active": true, "kinetic_energy": "S 82%, Sn 18%"}, {"frequency_cm-1": 329, "symmetry": "Bu (⊥ b)", "relative_intensity": 26, "raman_active": false, "kinetic_energy": "S 84%, Ir 15%"}, {"frequency_cm-1": 329, "symmetry": "Bg", "relative_intensity": null, "raman_active": true, "kinetic_energy": "S 96%", "motion": "stretches Ir–S"}, {"frequency_cm-1": 335, "symmetry": "Au (∥ b)", "relative_intensity": 84, "raman_active": false, "kinetic_energy": "S 84%, Sn 15%"}, {"frequency_cm-1": 340, "symmetry": "Ag", "relative_intensity": null, "raman_active": true, "kinetic_energy": "S 86%", "motion": "stretches Ir–S"}, {"frequency_cm-1": 340, "symmetry": "Ag", "relative_intensity": null, "raman_active": true, "kinetic_energy": "S 91%"}, {"frequency_cm-1": 342, "symmetry": "Bu (⊥ b)", "relative_intensity": 4, "raman_active": false, "kinetic_energy": "S 88%", "motion": "stretches Ir–S"}, {"frequency_cm-1": 348, "symmetry": "Au (∥ b)", "relative_intensity": 46, "raman_active": false, "kinetic_energy": "S 82%, Ir 18%", "motion": "stretches Ir–S"}, {"frequency_cm-1": 368, "symmetry": "Bu (⊥ b)", "relative_intensity": 71, "raman_active": false, "kinetic_energy": "S 76%, Sn 22%"}, {"frequency_cm-1": 369, "symmetry": "Au (∥ b)", "relative_intensity": 8, "raman_active": false, "kinetic_energy": "S 90%", "motion": "stretches Ir–S"}, {"frequency_cm-1": 376, "symmetry": "Bg", "relative_intensity": null, "raman_active": true, "kinetic_energy": "S 92%", "motion": "stretches Ir–S"}, {"frequency_cm-1": 377, "symmetry": "Bu (⊥ b)", "relative_intensity": 19, "raman_active": false, "kinetic_energy": "S 89%", "motion": "stretches Ir–S"}, {"frequency_cm-1": 380, "symmetry": "Ag", "relative_intensity": null, "raman_active": true, "kinetic_energy": "S 75%, Sn 24%"}, {"frequency_cm-1": 383, "symmetry": "Ag", "relative_intensity": null, "raman_active": true, "kinetic_energy": "S 91%", "motion": "stretches Ir–S"}, {"frequency_cm-1": 386, "symmetry": "Bg", "relative_intensity": null, "raman_active": true, "kinetic_energy": "S 89%", "motion": "stretches Ir–S"}, {"frequency_cm-1": 395, "symmetry": "Ag", "relative_intensity": null, "raman_active": true, "kinetic_energy": "S 96%", "motion": "stretches Ir–S and S–S"}, {"frequency_cm-1": 411, "symmetry": "Ag", "relative_intensity": null, "raman_active": true, "kinetic_energy": "S 97%", "motion": "stretches Ir–S"}, {"frequency_cm-1": 414, "symmetry": "Bu (⊥ b)", "relative_intensity": 4, "raman_active": false, "kinetic_energy": "S 97%", "motion": "stretches Ir–S"}, {"frequency_cm-1": 425, "symmetry": "Bu (⊥ b)", "relative_intensity": 2, "raman_active": false, "kinetic_energy": "S 98%", "motion": "stretches Ir–S"}, {"frequency_cm-1": 464, "symmetry": "Ag", "relative_intensity": null, "raman_active": true, "kinetic_energy": "S 99%", "motion": "stretches Ir–S"}]}, "ground_state": {"method": "r²SCAN+rVV10", "program": "dft", "energy_above_hull_meV_per_atom": 0, "magnetic_order": "none"}, "notes_on_the_results": {"notes": ["The second strongest line, at 272 cm⁻¹, is 95% as strong as the strongest, so a small error could make them change places.", "The Born charges, as means over directions and each element's atoms, are 3.29 for Sn, −1.95 for Ir and 0.12 for S. A line's dipole needn't follow from the mean Born charges, since their principal values run from −3.27 to −1.09 for Ir and from −2.63 to 2.62 for S."]}, "run_times": {"this_property": ["r²SCAN+rVV10 finite-difference Γ-point phonons with their ground state (16 atoms, 72 k-points): 3.3 min on 16 vCPUs (Intel Xeon).", "r²SCAN DFPT permittivity and Born charges with their ground state (16 atoms, 72 k-points, further k-points of its own for the field's response): 36 s on 16 vCPUs (AMD EPYC).", "Together these used 63 vCPU-minutes."]}}